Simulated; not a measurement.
{"material": "amorphous Si₉₀Ti₁₀ oxynitride with 6% N", "family": "silicate, aluminate and oxynitride glasses", "design": {"Al": 0, "Mg": 0, "Sr": 0, "La": 0, "Y": 0, "Sc": 0, "Ta": 0, "Ti": 10, "nitrogen": 6}, "nominal_atomic_percent": {"Si": 30.59, "Ti": 3.4, "O": 62.05, "N": 3.96}, "method": "One small cell of this glass, which a learned potential quenched from the melt. r²SCAN in the DFT code relaxed the atoms without spin, in a cell whose volume the potential had set, and HSE06 was run on the result. A gap lies between a cell's highest filled and lowest empty levels at Γ, so tail and defect states count. The formation energy is from the elements' crystals and O₂ and N₂ molecules, with no correction. The quench is many orders of magnitude faster than any real melt's, and the glass has no hydrogen or pores, so a deposited film may be denser or lighter. This composition may crystallise, unmix or lose nitrogen when it is really melted.", "check_against_measurements": "None of these values has been checked against measurements.", "atoms_in_the_cell": {"N": 4, "O": 50, "Si": 25, "Ti": 3}, "shows_crystalline_order": false, "formation_energy_ev_per_atom": -2.778, "r2scan_gap_ev": 3.33, "hse06_gap_ev": 4.59, "relaxation": {"converged": true, "steps": 6, "energy_change_ev": -0.076, "largest_force_left_ev_per_angstrom": 0.068}, "structure_from_the_learned_potential": {"cubic_cell_side_angstrom": 10.685, "positions_angstrom": {"N": [[3.258, 0.425, 10.547], [2.345, 3.382, 9.18], [3.158, 0.804, 4.67], [10.387, 3.83, 4.73]], "O": [[9.526, 8.715, 4.428], [0.062, 4.031, 10.494], [7.258, 6.626, 0.739], [5.696, 7.42, 2.866], [2.535, 8.941, 4.72], [7.232, 8.908, 9.866], [9.62, 10.598, 9.22], [9.256, 1.888, 0.377], [4.148, 4.76, 7.77], [6.813, 3.818, 7.476], [9.41, 6.135, 3.416], [0.752, 10.31, 0.254], [4.911, 9.466, 5.989], [0.692, 1.619, 5.725], [8.199, 9.516, 2.313], [4.21, 9.529, 2.984], [1.609, 2.194, 0.879], [9.791, 3.784, 2.194], [7.272, 10.083, 4.758], [9.648, 8.39, 0.133], [3.044, 8.431, 9.734], [0.678, 8.569, 8.82], [7.0, 10.232, 7.381], [5.045, 2.623, 3.537], [10.336, 6.424, 5.755], [5.679, 1.261, 5.707], [1.161, 5.456, 2.959], [4.864, 8.814, 0.705], [8.648, 2.291, 6.018], [1.974, 10.661, 2.417], [3.167, 7.122, 2.029], [8.141, 4.243, 0.173], [5.032, 10.051, 9.028], [2.581, 1.011, 7.479], [9.41, 4.488, 7.202], [2.783, 8.189, 7.155], [2.099, 6.197, 8.736], [7.204, 0.762, 9.751], [8.826, 2.387, 8.566], [4.977, 2.497, 8.804], [7.688, 7.043, 5.212], [6.07, 4.931, 4.189], [2.402, 4.806, 0.788], [4.446, 7.076, 5.377], [5.913, 4.914, 9.723], [9.449, 0.782, 4.08], [1.422, 4.63, 6.842], [5.936, 4.376, 1.61], [3.406, 2.845, 5.815], [3.719, 4.792, 3.037]], "Si": [[2.115, 7.814, 8.582], [4.443, 1.926, 4.873], [4.022, 9.603, 10.22], [9.256, 7.124, 4.723], [8.638, 9.996, 3.85], [1.616, 3.606, 0.014], [6.648, 10.131, 8.974], [9.467, 3.489, 0.639], [9.948, 2.086, 5.034], [2.516, 4.749, 8.087], [10.379, 4.804, 3.309], [3.653, 8.431, 5.826], [6.229, 10.426, 5.951], [5.208, 4.167, 3.042], [2.302, 1.574, 5.963], [10.622, 4.841, 6.168], [2.891, 10.168, 3.675], [8.753, 1.227, 9.66], [8.347, 3.261, 7.309], [4.444, 8.162, 2.138], [6.792, 5.088, 0.403], [10.536, 9.437, 9.931], [2.592, 5.581, 2.199], [5.471, 4.018, 8.427], [1.892, 0.571, 0.889]], "Ti": [[7.951, 8.359, 0.768], [3.345, 1.723, 9.005], [6.017, 6.696, 4.517]]}}, "structure_relaxed_by_dft": {"cubic_cell_side_angstrom": 10.685, "positions_angstrom": {"N": [[3.274, 0.395, 10.554], [2.346, 3.415, 9.167], [3.172, 0.815, 4.652], [10.37, 3.824, 4.732]], "O": [[9.539, 8.705, 4.41], [0.053, 4.024, 10.499], [7.28, 6.624, 0.714], [5.686, 7.392, 2.861], [2.494, 8.97, 4.742], [7.264, 8.961, 9.889], [9.59, 10.574, 9.244], [9.257, 1.872, 0.394], [4.163, 4.781, 7.757], [6.824, 3.776, 7.504], [9.4, 6.127, 3.397], [0.76, 10.302, 0.249], [4.901, 9.482, 5.962], [0.711, 1.63, 5.73], [8.197, 9.508, 2.314], [4.195, 9.498, 2.995], [1.627, 2.172, 0.818], [9.781, 3.771, 2.196], [7.275, 10.069, 4.76], [9.661, 8.385, 0.15], [3.035, 8.422, 9.76], [0.669, 8.558, 8.821], [6.982, 10.245, 7.38], [5.06, 2.646, 3.531], [10.324, 6.414, 5.739], [5.686, 1.266, 5.688], [1.154, 5.432, 2.962], [4.866, 8.778, 0.716], [8.671, 2.258, 6.051], [1.974, 10.667, 2.424], [3.144, 7.116, 2.025], [8.133, 4.222, 0.174], [5.047, 10.018, 9.04], [2.609, 1.045, 7.484], [9.413, 4.482, 7.204], [2.801, 8.232, 7.174], [2.103, 6.215, 8.711], [7.19, 0.809, 9.72], [8.886, 2.398, 8.593], [4.931, 2.506, 8.806], [7.676, 7.06, 5.173], [6.051, 4.947, 4.216], [2.396, 4.794, 0.793], [4.407, 7.09, 5.354], [5.904, 4.901, 9.732], [9.465, 0.775, 4.08], [1.418, 4.635, 6.832], [5.939, 4.422, 1.627], [3.431, 2.847, 5.81], [3.711, 4.795, 3.038]], "Si": [[2.12, 7.835, 8.582], [4.455, 1.938, 4.86], [4.04, 9.582, 10.232], [9.246, 7.119, 4.701], [8.636, 9.985, 3.846], [1.607, 3.612, 0.006], [6.653, 10.156, 8.972], [9.462, 3.472, 0.643], [9.954, 2.074, 5.044], [2.527, 4.77, 8.063], [10.365, 4.793, 3.304], [3.637, 8.452, 5.818], [6.225, 10.43, 5.942], [5.206, 4.194, 3.05], [2.324, 1.583, 5.958], [10.611, 4.842, 6.163], [2.889, 10.163, 3.678], [8.754, 1.224, 9.674], [8.37, 3.245, 7.328], [4.431, 8.139, 2.145], [6.798, 5.094, 0.402], [10.538, 9.433, 9.932], [2.578, 5.575, 2.203], [5.47, 4.011, 8.43], [1.911, 0.547, 0.89]], "Ti": [[7.971, 8.353, 0.764], [3.313, 1.737, 9.035], [5.996, 6.71, 4.524]]}}, "run_times": ["a learned potential's quench at 7 K/ps in LAMMPS, 4 melts to a run, 4 runs (400 atoms): 3,668 to 4,040 s each on 4 vCPUs (AMD EPYC).", "a learned potential's quench of 6 small cells in LAMMPS (82 atoms): 264 s on 4 vCPUs (AMD EPYC).", "r²SCAN relaxation, 6 runs (77 to 82 atoms): 45 to 105 s each on 16 vCPUs (Intel Xeon).", "r²SCAN single point, 6 runs (77 to 82 atoms): 7 to 10 s each on 16 vCPUs (AMD EPYC, Intel Xeon).", "HSE06 single point, 6 runs (77 to 82 atoms): 18 to 35 s each on 16 vCPUs (Intel Xeon)."]}